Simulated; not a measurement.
{"series": "Adsorption of the fluorocarbons on bare α-quartz SiO₂(0001), closed by siloxane bridges", "what_changes": "the carbon frame", "about": "These values are gathered from the members' own records, and the series may have further members that aren't given here. A pair of members is compared in the methods that have both. The methods disagree on it if two put it in opposite orders, each by more than any stated margin, and it's otherwise too close to tell if one is within that margin. Signs are counted likewise. A percentage is null where the mean size is within the margin. Agreement between methods doesn't show that they're right.", "quantities": [{"quantity": "adsorption energy, in eV", "methods_and_checks": ["Plane-wave PAW DFT, with one adsorbate in a periodic slab's cell. A learned potential proposed the poses, r²SCAN+rVV10 relaxed the best, and the other functionals took its lowest structure, which they relaxed again on metals and left as it was elsewhere, so another form may be lower in them. Each value is for the lowest structure found in which the adsorbate stays whole, counted from the clean slab and the free adsorbate, and is negative for binding. A member that reacted in every start, or in effect in its lowest structure, is missing. Reactions weren't searched for and no barrier was calculated, so a member with no remark on a lower product may be only metastable too. Members can also differ in their cell, as each one's coverage shows, and unlike surfaces in their slab's thickness and in how fully they're ended."], "members": [{"member": "CF4", "note": "0.7 per nm²; no bond to the surface; its class is unchecked against measurements", "r²SCAN+rVV10": -0.21, "rev-vdW-DF2": -0.16, "RPBE-D3": -0.14, "HSE06-D3": -0.16, "ωB97M-V": -0.21}, {"member": "C4F6", "note": "0.7 per nm²; no bond to the surface; its class is unchecked against measurements", "r²SCAN+rVV10": -0.46, "rev-vdW-DF2": -0.33, "RPBE-D3": -0.28, "HSE06-D3": -0.36, "ωB97M-V": -0.43}, {"member": "C4F8", "note": "0.7 per nm²; no bond to the surface; its class is unchecked against measurements", "r²SCAN+rVV10": -0.34, "rev-vdW-DF2": -0.24, "RPBE-D3": -0.2, "HSE06-D3": -0.26, "ωB97M-V": -0.34}], "agreement": {"margin": 0.05, "all methods": {"on_each_member's_sign": {"agree": 3, "disagree": 0}, "on_each_pair's_order": {"agree": 3, "disagree": 0}}, "rev-vdW-DF2 against r²SCAN+rVV10": {"on_each_member's_sign": {"agree": 3, "disagree": 0}, "on_each_pair's_order": {"agree": 3, "disagree": 0}, "mean_difference": 0.0933, "mean_absolute_difference_as_percent_of_the_mean_size": 27.7, "mean_absolute_difference_in_changes_between_members_as_percent_of_their_mean_size": 32.0}, "RPBE-D3 against r²SCAN+rVV10": {"on_each_member's_sign": {"agree": 3, "disagree": 0}, "on_each_pair's_order": {"agree": 3, "disagree": 0}, "mean_difference": 0.13, "mean_absolute_difference_as_percent_of_the_mean_size": 38.6, "mean_absolute_difference_in_changes_between_members_as_percent_of_their_mean_size": 44.0}, "HSE06-D3 against r²SCAN+rVV10": {"on_each_member's_sign": {"agree": 3, "disagree": 0}, "on_each_pair's_order": {"agree": 3, "disagree": 0}, "mean_difference": 0.0767, "mean_absolute_difference_as_percent_of_the_mean_size": 22.8, "mean_absolute_difference_in_changes_between_members_as_percent_of_their_mean_size": 20.0}, "ωB97M-V against r²SCAN+rVV10": {"on_each_member's_sign": {"agree": 3, "disagree": 0}, "on_each_pair's_order": {"agree": 3, "disagree": 0}, "mean_difference": 0.01, "mean_absolute_difference_as_percent_of_the_mean_size": 3.0, "mean_absolute_difference_in_changes_between_members_as_percent_of_their_mean_size": 12.0}}}]}